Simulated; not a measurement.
{"material": "amorphous Si₅₆Mg₂₅Al₁₀La₉ oxide", "family": "silicate, aluminate and oxynitride glasses", "design": {"Al": 10, "Mg": 25, "Sr": 0, "La": 9, "Y": 0, "Sc": 0, "Ta": 0, "Ti": 0, "nitrogen": 0}, "nominal_atomic_percent": {"Si": 21.09, "Mg": 9.42, "Al": 3.77, "La": 3.39, "O": 62.34}, "method": "One small cell of this glass, which a learned potential quenched from the melt. r²SCAN in the DFT code relaxed the atoms without spin, in a cell whose volume the potential had set, and HSE06 was run on the result. A gap lies between a cell's highest filled and lowest empty levels at Γ, so tail and defect states count. The formation energy is from the elements' crystals and O₂ and N₂ molecules, with no correction. The quench is many orders of magnitude faster than any real melt's, and the glass has no hydrogen or pores, so a deposited film may be denser or lighter. This composition may crystallise or unmix when it is really melted.", "check_against_measurements": "None of these values has been checked against measurements.", "atoms_in_the_cell": {"Al": 3, "La": 3, "Mg": 7, "O": 50, "Si": 17}, "shows_crystalline_order": false, "formation_energy_ev_per_atom": -3.014, "r2scan_gap_ev": 4.425, "hse06_gap_ev": 5.605, "relaxation": {"converged": true, "steps": 7, "energy_change_ev": -0.091, "largest_force_left_ev_per_angstrom": 0.03}, "structure_from_the_learned_potential": {"cubic_cell_side_angstrom": 10.307, "positions_angstrom": {"Al": [[7.38, 1.505, 5.157], [5.492, 2.993, 7.347], [3.366, 3.624, 9.654]], "La": [[5.959, 4.274, 2.666], [2.788, 5.492, 4.752], [0.59, 2.004, 6.703]], "Mg": [[0.633, 0.753, 1.428], [4.427, 9.284, 0.803], [8.913, 1.124, 9.725], [4.044, 8.187, 7.766], [9.277, 6.96, 0.09], [5.781, 1.929, 0.142], [0.943, 8.682, 9.384]], "O": [[9.589, 3.094, 8.268], [4.17, 2.181, 6.513], [2.767, 3.341, 0.947], [5.948, 8.407, 4.269], [6.761, 1.669, 6.875], [2.325, 2.438, 8.823], [0.511, 5.518, 8.822], [9.14, 10.17, 1.005], [8.951, 9.256, 3.449], [5.042, 5.487, 0.919], [6.729, 6.848, 6.228], [1.507, 0.146, 10.029], [0.75, 7.563, 0.715], [4.897, 2.234, 1.889], [2.362, 1.389, 2.697], [2.648, 0.261, 7.607], [7.667, 2.954, 4.258], [9.774, 0.297, 8.042], [9.867, 2.378, 0.812], [8.127, 7.694, 1.386], [3.116, 5.482, 9.479], [1.7, 6.687, 3.165], [7.318, 3.043, 0.956], [4.761, 7.738, 9.563], [2.284, 5.084, 6.984], [2.177, 7.568, 8.256], [6.637, 9.739, 2.093], [8.37, 5.229, 5.09], [0.973, 0.066, 4.433], [0.018, 3.448, 4.905], [9.001, 4.818, 10.304], [4.129, 7.389, 6.0], [7.546, 9.392, 7.31], [4.977, 3.187, 9.026], [5.069, 10.043, 7.242], [3.308, 0.118, 5.072], [3.281, 7.513, 1.176], [6.895, 0.751, 9.264], [1.804, 9.257, 2.441], [4.16, 9.802, 2.845], [6.08, 0.684, 4.414], [3.563, 3.703, 3.48], [6.311, 4.303, 6.629], [9.771, 8.81, 6.026], [8.406, 5.442, 7.768], [5.176, 5.884, 4.215], [4.082, 0.55, 9.935], [9.01, 4.311, 2.602], [9.509, 8.1, 8.679], [8.982, 0.832, 5.311]], "Si": [[9.45, 4.622, 8.701], [3.37, 2.652, 2.262], [2.552, 10.27, 3.576], [2.676, 0.882, 9.194], [8.244, 9.175, 1.934], [9.159, 9.165, 7.527], [7.45, 5.412, 6.444], [4.141, 6.526, 0.134], [9.767, 9.821, 4.725], [5.698, 9.776, 3.462], [3.845, 0.622, 6.489], [6.581, 0.268, 7.77], [5.504, 7.151, 5.183], [8.97, 3.965, 4.231], [1.972, 5.971, 8.269], [1.785, 7.682, 1.929], [8.84, 3.566, 1.123]]}}, "structure_relaxed_by_dft": {"cubic_cell_side_angstrom": 10.307, "positions_angstrom": {"Al": [[7.381, 1.517, 5.159], [5.481, 2.99, 7.334], [3.364, 3.605, 9.643]], "La": [[5.966, 4.277, 2.669], [2.818, 5.509, 4.73], [0.558, 2.06, 6.722]], "Mg": [[0.649, 0.756, 1.413], [4.454, 9.248, 0.798], [8.89, 1.135, 9.767], [4.026, 8.181, 7.764], [9.26, 6.985, 0.12], [5.801, 1.94, 0.134], [0.98, 8.631, 9.383]], "O": [[9.542, 3.114, 8.269], [4.158, 2.157, 6.503], [2.759, 3.304, 0.929], [5.929, 8.435, 4.288], [6.761, 1.672, 6.882], [2.34, 2.398, 8.804], [0.491, 5.52, 8.755], [9.139, 10.187, 1.042], [8.944, 9.274, 3.483], [5.033, 5.463, 0.889], [6.699, 6.856, 6.233], [1.525, 0.103, 10.02], [0.743, 7.557, 0.72], [4.919, 2.243, 1.875], [2.373, 1.399, 2.706], [2.679, 0.191, 7.619], [7.654, 2.969, 4.269], [9.746, 0.351, 8.06], [9.914, 2.402, 0.8], [8.123, 7.696, 1.429], [3.099, 5.456, 9.467], [1.671, 6.712, 3.199], [7.355, 3.03, 0.937], [4.732, 7.726, 9.562], [2.317, 5.031, 6.973], [2.177, 7.53, 8.234], [6.633, 9.729, 2.091], [8.352, 5.242, 5.086], [0.974, 0.097, 4.426], [0.004, 3.467, 4.928], [9.004, 4.848, 0.001], [4.116, 7.392, 6.0], [7.566, 9.394, 7.293], [4.977, 3.177, 9.016], [5.089, 10.026, 7.243], [3.331, 0.067, 5.067], [3.276, 7.485, 1.194], [6.89, 0.733, 9.274], [1.796, 9.258, 2.435], [4.163, 9.811, 2.824], [6.092, 0.704, 4.39], [3.583, 3.712, 3.455], [6.276, 4.307, 6.59], [9.822, 8.855, 6.058], [8.358, 5.443, 7.774], [5.173, 5.91, 4.198], [4.095, 0.536, 9.956], [9.011, 4.305, 2.609], [9.514, 8.142, 8.7], [8.996, 0.864, 5.325]], "Si": [[9.423, 4.643, 8.702], [3.391, 2.65, 2.249], [2.546, 10.27, 3.572], [2.698, 0.85, 9.198], [8.251, 9.176, 1.961], [9.178, 9.206, 7.54], [7.425, 5.425, 6.43], [4.121, 6.503, 0.134], [9.773, 9.846, 4.743], [5.695, 9.788, 3.453], [3.853, 0.59, 6.494], [6.595, 0.265, 7.766], [5.489, 7.166, 5.177], [8.955, 3.972, 4.241], [1.972, 5.932, 8.236], [1.776, 7.671, 1.943], [8.865, 3.571, 1.123]]}}, "run_times": ["a learned potential's quench at 7 K/ps in LAMMPS, 4 melts to a run, 4 runs (398 to 401 atoms): 4,650 to 4,808 s each on 4 vCPUs (AMD EPYC).", "a learned potential's quench of 6 small cells in LAMMPS (80 atoms): 355 s on 4 vCPUs (AMD EPYC).", "r²SCAN relaxation, 6 runs (80 to 82 atoms): 48 to 117 s each on 16 vCPUs (Intel Xeon).", "r²SCAN single point, 6 runs (80 to 82 atoms): 7 to 21 s each on 16 vCPUs (AMD EPYC, Intel Xeon).", "HSE06 single point, 6 runs (80 to 82 atoms): 11 to 25 s each on 16 vCPUs (AMD EPYC, Intel Xeon)."]}